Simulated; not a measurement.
{"title": "Diffusion of Cd through WSi₂, as an interstitial", "series": ["Cd in silicides, between the sites", "Guests in WSi₂, between the sites"], "method": "Plane-wave PAW DFT in our DFT code, in a neutral periodic cell of the ideal crystal, of fixed size, at 0 K, with no zero-point energy or spin–orbit coupling. The learned potential PET-OMat-S 1.0 proposed starting structures, and gives none of the values. r²SCAN relaxed them with quicker settings: a 2×2×2 k-mesh, a smearing of 0.2 eV, coarser grids, larger cores for a host's late metals, and plane waves that fade out around 390 eV. r²SCAN's energies are single points at those structures, on a 5×5×5 mesh (interpolated from a coarser one) with that cutoff at 390 eV and a search for lower electronic and magnetic states, and are extrapolated from a smearing of 0.1 eV to none. PBEsol, RPBE and optB86b-vdW gave single points on the coarse mesh, with spin only where r²SCAN has moments and with those structures stretched to each one's own lattice, and take r²SCAN's correction for the mesh.", "search": "The potential found 10 forms and tried 69 paths between them. r²SCAN then made 11 relaxations, screened the saddles that could matter by single points, and made 7 climbing-image elastic bands, from bent starts. No saddle's vibrations were calculated. The search lets the guest push out a host atom that stays near, but adds no other defect to the ideal crystal. This is diffusion through the perfect lattice, while in a real film grain boundaries are often much faster.", "definitions": "The migration barrier is the highest saddle of the lowest path found on which the guest can travel without end, over the defect's lowest form. The highest saddle over the guest's own element is the solution energy plus the barrier. The guest comes from hexagonal close-packed Cd. A relaxation volume is by how much the defect would swell the crystal at a fixed shape (which the bulk modulus also assumes), and directions are on the conventional cell's three axes.", "known_errors": "Interstitials' barriers in compounds haven't been checked against measurements. In tests, a final mesh 1.6 times as dense moved 9 barriers by 0.01 eV on average (0.4% of their size, and 0.03 eV at most), and 21 vacancies' formation energies by 0.03 eV on average (1.4% of their size, and 0.13 eV at most). Cells of twice the size moved 14 barriers by 0.09 eV on average (3.0% of their size, and 0.39 eV at most), and 12 vacancies' formation energies by 0.07 eV on average (2.3% of their size, and 0.29 eV at most). VASP in our DFT code's place moved 7 barriers by 0.01 eV on average (0.3% of their size, and 0.02 eV at most), and 4 vacancies' formation energies by 0.01 eV on average (0.3% of their size, and 0.02 eV at most). The search can miss a lower path or form. Of 53 routes that a test searched again, twice as hard and with other potentials, 4 ended with a saddle or a resting form over 0.1 eV lower, and 2 with one that much higher, by up to 23% of the barrier. ", "doubts": ["Some of these results are doubtful; see the notes after them."], "host": {"name": "WSi₂", "structure": "tetragonal MoSi₂ type", "space_group": "I4/mmm (139)", "r²SCAN lattice constants, Å": [3.212, 3.212, 7.804], "r²SCAN bulk modulus, GPa": 234, "supercell": "192 sites, at least 15.03 Å from their images", "formation energy, eV per atom": {"r²SCAN": -0.31, "PBEsol": -0.45, "RPBE": -0.3, "optB86b-vdW": -0.31}, "r²SCAN mean Bader charges, e": {"W": 0.09, "Si": -0.04}, "r²SCAN chemical potentials, in eV from the pure elements'": {"W-rich": {"W": 0.0, "Si": -0.47}, "Si-rich": {"W": -0.94, "Si": 0.0}}}, "values": {"migration barrier, eV": {"r²SCAN": 1.19, "PBEsol": 1.08, "RPBE": 1.12, "optB86b-vdW": 1.06}, "solution energy, eV": {"r²SCAN": 8.26, "PBEsol": 8.08, "RPBE": 8.02, "optB86b-vdW": 7.81}, "highest saddle over the guest's own element, eV": {"r²SCAN": 9.45, "PBEsol": 9.16, "RPBE": 9.14, "optB86b-vdW": 8.88}, "directions": "That barrier is for travel within the (0 0 1) plane or any equivalent.", "migration barrier in all three dimensions (an upper bound), eV": {"r²SCAN": 3.47, "PBEsol": 3.48, "RPBE": 3.25, "optB86b-vdW": 3.25}, "agreement": "r²SCAN, PBEsol, RPBE and optB86b-vdW put the migration barrier from 1.06 to 1.19 eV, a spread of 11% of r²SCAN's value."}, "rates": {"about": "Each is log₁₀ of a rate in s⁻¹, as ν exp(−E/kT) with that functional's energy. ν is 3.6 THz, the frequency in a sine-shaped well of the limiting hop's r²SCAN height, length and mass. That leaves out the entropy and the number of equivalent hops, which can add two or more decades, and an error of 0.1 eV is 0.75 decades at 400 °C.", "one interstitial's passages over the highest saddle": {"100 °C": {"r²SCAN": -3.5, "PBEsol": -2.0, "RPBE": -2.6, "optB86b-vdW": -1.8}, "400 °C": {"r²SCAN": 3.6, "PBEsol": 4.5, "RPBE": 4.2, "optB86b-vdW": 4.6}, "800 °C": {"r²SCAN": 7.0, "PBEsol": 7.5, "RPBE": 7.3, "optB86b-vdW": 7.6}}}, "the lowest form, in r²SCAN": {"form": "The guest is on a site of Si, 0.06 Å from its centre. An atom of Si (3.7 Å from the guest) lies off the sites, 2.18 Å from an atom of Si.", "guest's nearest atoms' distances, Å": {"Si": [2.51, 2.59, 2.63, 2.65, 2.7, 3.16, 3.17, 3.22], "W": [2.7, 2.73, 2.74, 2.74, 2.77]}, "guest's moment, μB": 0.0, "relaxation volume, Å³": 26.7, "atoms around the guest (x y z from it, Å)": "Si -1.68 1.19 -1.44; Si -0.04 0.01 2.59; Si 1.59 -1.63 -1.33; Si 1.63 1.58 -1.37; W 1.63 -1.66 1.36; Si -1.67 -1.66 -1.33; W -0.02 -0.01 -2.73; W 1.67 1.66 1.40; W -1.72 -1.65 1.36; W -1.74 1.69 1.34; Si 3.16 0.00 0.03; Si -0.04 -3.17 0.03; Si 0.42 3.19 0.07; Si -3.30 -0.04 0.05"}, "the highest saddle, in r²SCAN": {"on a hop in which": "the guest moves 1.38 Å and an atom of Si moves 1.34 Å", "guest's nearest atoms' distances, Å": {"Si": [2.28, 2.28, 2.35, 2.37], "W": [2.59, 2.59, 2.62, 2.93]}, "guest's moment, μB": 0.0, "relaxation volume, Å³": 29.5, "atoms around the guest (x y z from it, Å)": "Si -2.04 0.43 0.92; Si 2.04 0.43 0.92; Si 0.00 -2.34 -0.10; Si 0.00 2.32 -0.51; W -1.75 0.43 -1.85; W 1.75 0.43 -1.85; W 0.00 -1.34 2.26; W 0.00 2.00 2.15; Si 0.00 -1.19 -2.95"}, "path": {"about": "Energies here are r²SCAN's with the quicker settings, over form A, which is the lowest with the final ones. These hops can be repeated without end, and each round advances the guest by 3.21 Å along [0 1 0] on average.", "forms": {"A": {"energy, eV": 0.0, "form": "The guest is on a site of Si, 0.06 Å from its centre. An atom of Si (3.7 Å from the guest) lies off the sites, 2.18 Å from an atom of Si."}, "B": {"energy, eV": 0.47, "form": "The guest is on a site of Si, 0.41 Å from its centre. An atom of Si (2.2 Å from the guest) lies off the sites, 2.15 Å from an atom of Si."}, "C": {"energy, eV": 1.01, "form": "The guest lies off the sites, 1.74 Å from the nearest."}}, "hops": [{"from": "B", "to": "C", "in which": "the guest moves 1.38 Å and an atom of Si moves 1.34 Å", "top, eV": 1.19}, {"from": "C", "to": "B", "in which": "the guest moves 1.38 Å and an atom of Si moves 1.34 Å", "top, eV": 1.19}, {"from": "B", "to": "A", "in which": "an atom of Si moves 1.39 Å and an atom of Si moves 1.33 Å", "top, eV": 0.7}, {"from": "A", "to": "A", "in which": "an atom of Si moves 1.33 Å and an atom of Si moves 1.33 Å", "top, eV": 0.39}, {"from": "A", "to": "B", "in which": "an atom of Si moves 1.39 Å and an atom of Si moves 1.33 Å", "top, eV": 0.7}]}, "notes_on_the_results": {"doubts": ["With the quicker settings r²SCAN also found a structure 0.26 eV under the lowest interstitial, in which the defect has come apart or disordered the host. It isn't counted."]}, "run_times": ["r²SCAN relaxation of the perfect supercell, in our DFT code (192 atoms): 130 s on 16 vCPUs (AMD EPYC).", "r²SCAN single points at the full cutoff, on the fine mesh with a search for lower electronic states, and on the coarse mesh, in our DFT code (192 atoms): 956 s on 32 vCPUs (AMD EPYC).", "single points in PBEsol, RPBE, optB86b-vdW, in our DFT code (192 atoms): 189 s on 8 vCPUs (AMD EPYC).", "relaxations of a reference crystal or molecule in each functional, in our DFT code, 8 runs (1 to 8 atoms): 4 to 53 s each on 8 vCPUs (AMD EPYC, AMD EPYC 9755, Intel Xeon 6975P-C).", "a search for forms and paths with the learned potential PET-OMat-S 1.0, which only proposes structures (193 atoms): 2,213 s on 8 vCPUs (AMD EPYC).", "a stretch of the search for the lowest path, which is many r²SCAN relaxations and elastic bands, in our DFT code (193 atoms): 270 s on one H100.", "r²SCAN single points at the full cutoff, on the fine mesh with a search for lower electronic states, and on the coarse mesh, in our DFT code, 3 runs (193 atoms): 48 to 63 s each on one H100.", "single points in PBEsol, RPBE, optB86b-vdW, in our DFT code (193 atoms): 46 s on one H100."]}